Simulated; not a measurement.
{"property": "the binding of an adsorbed atom to a step, and its effect on the step's energy", "crystal": "NiAl, in the B2 structure", "terrace": "(110)", "step": "the step along [1-11]", "guest": "O", "series": ["Adsorbed atoms at the step along [1-11] on NiAl(110), by the guest", "O adsorbed at steps, by the surface and its step"], "method": "Plane-wave PAW DFT in VASP 6.6.1, in r²SCAN+rVV10, PBEsol and RPBE, with the datasets O, Al and Ni (made for PBE), a cutoff of 400 eV and 0.3 eV of first-order Methfessel–Paxton smearing, from which the energies are extrapolated to none. In rVV10, b is 11.95. PBEsol relaxed the atoms, keeping their symmetry, until no force passed 0.020 eV/Å, with rough real-space projectors and 8 k-points in the whole zone. Each method's energy is a single point on that structure, stretched to the method's own bulk lattice, on 16 k-points in PBEsol and as dense a mesh in the others. The runs have no spin. There is no spin–orbit, zero-point or thermal term. No reconstruction was tried, though some real faces and edges have one. The slab is a (5 4 -1) vicinal face of 92 atoms, about 5 layers thick with its lowest 44 atoms held, whose terraces are 10.5 Å wide. It has one guest in each 9.9 Å along the steps. All sites share that cell and k-mesh, and the single points have a dipole correction.", "definitions": "The guest was relaxed from 7 hollow, bridge and top sites in the terrace's middle, and from 20 at the step: the hollows beside its edge or its foot, which is the lower terrace's first bare row, and the edge's bridges and tops, with the bridges between edge and foot. Of those starts, 12 were stopped after at most 15 steps, while still moving and over 0.5 eV above the lowest at the same place. Starts that ended alike are listed once, and one that slid to a repeat of a terrace's site nearer to a step is left out, though it can lie lower. Up to three sites at each place, within 0.15 eV of its lowest, then had each method's single point. No vibrations were calculated, so some sites may be saddles. Sites under the surface, at kinks or in place of a host's atom weren't tried, and may lie lower. The binding is the lowest energy in the terrace's middle less the lowest at the step, so a positive one means that the guest gathers at steps. The ratio of occupancies is the Boltzmann factor of that alone, for dilute guests in equilibrium. The change in the step's energy is for moving one guest from the terraces to each 9.9 Å of step. Distances are PBEsol's, with the edge and the terrace's plane taken at the unrelaxed sites, and neighbours' coordinates are along the step, across it towards the lower terrace, and up from the terrace. A change in the work function is from the clean slab's, is converged only to about 0.04 eV, and is left out where a run's density hadn't settled enough for that.", "known_errors": "This method missed our check against 30 observations of whether a guest gathers at steps, which asked it to beat always guessing steps. The sign of r²SCAN+rVV10's binding was right in 27 of the 29 that it was run on, and PBEsol's and RPBE's in 28 of 30, exactly as many as by that guess. Every wrong sign was that of a binding within about 0.06 eV of zero, and r²SCAN+rVV10's for Fe in Pt compared unlike magnetic states. The test is weak: only two of the observed guests stay on terraces, several were seen as rows and not as single atoms, and it doesn't test the binding's size. Those counts are for our usual k-mesh. On a denser one, r²SCAN+rVV10's binding of S on Cu(100) goes from just under zero to 0.02 eV, which makes that sign wrong too. The cell's size is the largest numerical error that we found. In PBEsol tests of guests on Cu, Mo and Ru, terraces about 1.5 times as wide moved the binding by 0.01 to 0.12 eV, which is 5 to 40% of those over 0.1 eV. From five to seven layers, that of Cu in Mo ranged from 0.30 to 0.35 eV. From five to eight, that of In in Cu fell from 0.13 to 0.09 eV, though on a denser k-mesh only from 0.11 to 0.10. Denser meshes moved four guests' bindings by at most 0.02 eV (17%), but that of S on a thinner slab of Cu(100) from 0.03 to 0.06 eV. For 40 guests on Cu and Ag that we chose for their sensitivity to the mesh, one 1.4 times as dense each way as our usual one moved the bindings by a median of 0.03 eV and by at most 0.05 eV, and those over 0.1 eV by 4 to 30%. On Al, a mesh 1.7 times as dense each way as our usual one moved them by up to 0.05 eV, which took that of Ag from 0.25 to 0.20 eV (20%). Relaxing in each method moved those of In and O on Cu, which have no spin, by under 0.01 eV (5%). In r²SCAN+rVV10 it lowered that of Mo in Cu, whose moment differs between methods, by 0.03 eV (19%). Randomly moved starts found no lower site in four cases.", "binding_to_the_step_eV": {"r²SCAN+rVV10": 0.29, "PBEsol": 0.29, "RPBE": 0.27}, "agreement": "The methods agree on its sign, and their range is 9% of their mean.", "lowest_at_the_step": {"r²SCAN+rVV10": "site 4, or site 5, within 0.05 eV", "PBEsol": "site 4, or site 5, within 0.05 eV", "RPBE": "site 4, or site 5, within 0.05 eV"}, "check_of_the_k_mesh": "On the relaxations' mesh, which is about 1.5 times as coarse each way, PBEsol's binding changes by +2 meV (1%), and its energies relative to the terrace by up to 10 meV. The values' own mesh usually errs by much less.", "log10_of_the_ratio_of_the_best_step_site's_occupancy_to_the_best_terrace_site's": {"25 °C": {"r²SCAN+rVV10": 4.9, "PBEsol": 5.0, "RPBE": 4.6}, "200 °C": {"r²SCAN+rVV10": 3.1, "PBEsol": 3.1, "RPBE": 2.9}, "400 °C": {"r²SCAN+rVV10": 2.2, "PBEsol": 2.2, "RPBE": 2.0}}, "change_in_the_step's_energy_at_this_coverage_meV_per_ang": {"r²SCAN+rVV10": -29, "PBEsol": -30, "RPBE": -27}, "clean_step_energy_from_thicker_slabs_meV_per_ang": {"r²SCAN+rVV10": 151, "PBEsol": 139, "RPBE": 115}, "sites": [{"site": 1, "place": "on the terrace", "nearest_atoms": "2 Al of the terrace at 1.80 to 1.81 Å and 1 Ni of the terrace at 1.97 Å", "above_the_terrace's_plane_ang": 1.11, "energy_relative_to_the_lowest_on_the_terrace_eV": {"r²SCAN+rVV10": 0.0, "PBEsol": 0.0, "RPBE": 0.0}, "neighbours_from_the_guest_ang": ["Al -0.31 1.50 -0.95", "Al 1.31 -0.83 -0.93", "Ni -1.29 -0.87 -1.20", "Ni 2.21 1.51 -1.30", "Ni 0.51 0.30 -3.15"]}, {"site": 2, "place": "on the terrace", "nearest_atoms": "2 Al of the terrace at 1.81 Å and 1 Ni of the terrace at 1.97 Å", "above_the_terrace's_plane_ang": 1.12, "energy_relative_to_the_lowest_on_the_terrace_eV": {"r²SCAN+rVV10": 0.03, "PBEsol": 0.03, "RPBE": 0.03}}, {"site": 3, "place": "on the terrace", "nearest_atoms": "1 Al of the terrace at 1.76 Å and 2 Ni of the terrace at 1.94 to 1.95 Å", "above_the_terrace's_plane_ang": 1.1, "energy_above_this_place's_lowest_in_the_relaxations_eV": {"PBEsol": 0.68}}, {"site": 4, "place": "at the step", "nearest_atoms": "1 Al of the edge at 1.80 Å, 1 Al of the terrace at 1.85 Å and 1 Ni of the edge at 1.92 Å", "beyond_the_edge_ang": -0.73, "above_the_edge_ang": 1.01, "energy_relative_to_the_lowest_on_the_terrace_eV": {"r²SCAN+rVV10": -0.29, "PBEsol": -0.29, "RPBE": -0.27}, "neighbours_from_the_guest_ang": ["Al -1.39 0.59 -0.98", "Al 0.30 -1.61 -0.85", "Ni 1.35 0.68 -1.19", "Ni -2.21 -1.72 -1.21", "Ni -0.49 -0.43 -3.09"]}, {"site": 5, "place": "at the step", "nearest_atoms": "1 Al of the edge at 1.78 Å, 1 Al of the foot at 1.86 Å and 1 Ni of the edge at 1.91 Å", "beyond_the_edge_ang": 1.02, "above_the_edge_ang": 0.14, "energy_relative_to_the_lowest_on_the_terrace_eV": {"r²SCAN+rVV10": -0.28, "PBEsol": -0.28, "RPBE": -0.25}}, {"site": 6, "place": "at the step", "nearest_atoms": "1 Al of the foot at 1.92 Å, 1 Al of the edge at 1.93 Å, 1 Al of the terrace at 1.95 Å and 1 Ni of the foot at 2.04 Å", "beyond_the_edge_ang": 1.87, "above_the_edge_ang": -0.71, "energy_above_this_place's_lowest_in_the_relaxations_eV": {"PBEsol": 0.31}}, {"site": 7, "place": "at the step", "nearest_atoms": "1 Al of the edge at 1.80 Å, 1 Al of the terrace at 1.81 Å and 1 Ni of the terrace at 2.01 Å", "beyond_the_edge_ang": -1.45, "above_the_edge_ang": 1.06, "energy_above_this_place's_lowest_in_the_relaxations_eV": {"PBEsol": 0.4}}, {"site": 8, "place": "at the step", "nearest_atoms": "1 Al of the terrace at 1.79 Å, 1 Al of the foot at 1.83 Å and 1 Ni of the terrace at 1.94 Å", "beyond_the_edge_ang": 2.88, "above_the_edge_ang": -0.9, "energy_above_this_place's_lowest_in_the_relaxations_eV": {"PBEsol": 0.52}}, {"site": 9, "place": "at the step", "nearest_atoms": "1 Al of the terrace at 1.76 Å, 1 Ni of the edge at 1.91 Å and 1 Ni of the terrace at 1.95 Å", "beyond_the_edge_ang": -1.65, "above_the_edge_ang": 1.09, "energy_above_this_place's_lowest_in_the_relaxations_eV": {"PBEsol": 0.85}}, {"site": 10, "place": "at the step", "nearest_atoms": "1 Al of the terrace at 1.76 Å, 1 Ni of the terrace at 1.94 Å and 1 Ni of the foot at 1.96 Å", "beyond_the_edge_ang": 2.87, "above_the_edge_ang": -0.91, "energy_above_this_place's_lowest_in_the_relaxations_eV": {"PBEsol": 1.13}}], "clean_slab_in_PBEsol": {"work_function_eV": 4.71}, "bulk_lattices_ang": {"r²SCAN+rVV10": {"a": 2.857}, "PBEsol": {"a": 2.863}, "RPBE": {"a": 2.916}}, "run_times": ["r²SCAN+rVV10 fit of a bulk lattice, in VASP (2 atoms): 167 s on 16 vCPUs (AMD EPYC).", "PBEsol fit of a bulk lattice, in VASP (2 atoms): 41 s on 16 vCPUs (AMD EPYC).", "RPBE fit of a bulk lattice, in VASP (2 atoms): 41 s on 16 vCPUs (AMD EPYC).", "PBEsol relaxation of a slab, in VASP, 16 runs (46 to 93 atoms): 340 to 1,388 s each on 32 vCPUs (AMD EPYC, Intel Xeon).", "PBEsol relaxation of a slab, in VASP, which ended unfinished, 18 runs (93 atoms): 841 to 1,932 s each on 32 vCPUs (AMD EPYC, Intel Xeon).", "PBEsol single point of a slab, in VASP, 6 runs (92 to 93 atoms): 594 to 1,082 s each on 32 vCPUs (AMD EPYC, Intel Xeon).", "r²SCAN+rVV10 single point of a slab, in VASP, 4 runs (93 atoms): 1,415 to 1,932 s each on 32 vCPUs (AMD EPYC).", "RPBE single point of a slab, in VASP, 4 runs (93 atoms): 816 to 956 s each on 32 vCPUs (AMD EPYC)."]}